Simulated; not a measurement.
{"material": "Cmce Ga(111) on P6₃22 CaTa₄O₁₁(10-12)", "family": "metals on semiconductors and insulators", "design": {"substrate": "CaTa4O11", "film": "Ga", "fit": 1}, "method": "One abrupt interface between two stoichiometric slabs in vacuum, at 0 K, with the film strained to the substrate. Indices are on the axes of each space group's standard setting. Each crystal was relaxed beforehand in r²SCAN+rVV10 in VASP. The learned potential PET-MAD ranked its faces and endings, and with D3 chose the arrangement, and but for magnetic metals and some other magnets set the film's thinning and inner displacements and each slab's far face, which DFT holds as they are. r²SCAN+rVV10 in our DFT code (PAW, 480 eV, dipole correction) relaxed up to 6 Å on each side of the interface, and the same atoms of each slab alone, for up to three pairs of endings. The values are those of the pair with the highest work of separation less the cost of its two cuts, which is the potential's less what the bare slabs gain in DFT. That pair's bare substrate is then looked up in a table, made once beforehand, of the slabs that this library's calculations relaxed for the same cut of that face. The lowest in the same cell and on the same k-mesh is taken, unless one on another mesh, or in a smaller cell that tiles this one, is clearly lower. Any with more paired anions is passed over. The table's slab is run as it stands, in this cell and on this k-mesh, and here it's 0.23 J/m² lower than the search's own. So the work of separation, the substrate's bare levels and the dipole are that slab's. The bare film is the search's own, and may not be its lowest. The field that carries the joined cell's band edges to the interface is still fitted with the search's own slab. Band edges are those of the unstrained bulk crystals in HSE06, plus any spin–orbit shift, lined up by the atoms' potentials in each slab's middle, and followed to the interface along any field there. The spin–orbit shifts of CaTa₄O₁₁ are from r²SCAN in VASP.", "check_against_measurements": {"summary": "The barriers were compared with published measurements on 249 pairs, whatever face was measured and with a pair's two barriers related by its measured gap, and were 0.45 eV off for electrons and 0.53 for holes (root mean square), with the largest misses on wide gaps. Their differences between two substrates under one metal beat predicting none, though for electrons only narrowly without the gaps of over 5 eV, but those between two metals on one substrate didn't: they were 0.44 eV off against 0.38, though 70% of those measured at 0.2 eV or more had the right sign. The works were compared with those of 62 pairs, mostly from liquid drops on ceramics or glass and then raised by 28% (the median by which the solid metals' calculated surface energies exceed their liquids' measured surface tensions), and were 0.76 J/m² too high on average, most of all on nitrides, SiC and diamond, and their differences were worse than predicting none (1.04 against 0.54 J/m²). The dipole is unchecked. Where two metals' barriers were calculated to differ by 0.65 eV or more, the measured difference was typically a third of that, so a ranking of metals is the calculation's, and may not hold in real contacts. The 25 electron barriers that were calculated at 0.6 eV or less, with 1.5 eV or more for holes, were 0.5 eV too low on average. About a fifth of the library was added after this comparison: most of its magnets, ordered alloys and semimetals, every crystal of over 24 atoms, and those with Pr, Nd or a noble gas. Eleven electron barriers with those metals, seven of them Cr's, were then 0.77 eV off, or 0.43 without Cr on BN, which was 2.2 eV too low. Three more were stopped unfinished.", "properties": {"electron barrier": {"bar": "missed, with an error in a change of substrate of 0.63 eV, against a bar of 0.40 and 1.31 for predicting no change", "least_change_taken_as_resolved": "0.65 eV"}, "hole barrier": {"bar": "missed, with an error in a change of substrate of 0.80 eV, against a bar of 0.40 and 1.71 for predicting no change", "least_change_taken_as_resolved": "0.8 eV"}}, "failed": {"a barrier's change between two metals on one substrate": "an error of 0.44 eV, against a bar of 0.40 and 0.38 for predicting no change", "work of separation": "an error in a change of 1.04 J/m², against a bar of 0.45 and 0.54 for predicting no change"}}, "known_limit": "Against measurements of liquid metals on crystals with a gap, this method's works of separation did worse than predicting no change. They are those of ideal, clean faces, and can be many times the measured ones, above all on diamond, SiC and nitrides.", "warnings": ["Only those faces of CaTa₄O₁₁ that have small cells were tried, so it may have one of lower energy.", "Nothing tests how far the two crystals would react in time, or whether this interface could be grown. Other faces, endings or oxygen contents can give very different values."], "caution": "Some of these results are doubtful; see the notes after them.", "substrate": {"formula": "CaTa4O11", "space_group": "P6_322", "lattice_lengths_A": [6.202, 6.202, 12.276], "face": "(10-12)", "cells_in_the_ending": 1, "outer_planes_before_relaxing": "Ta₂O₂, O₆ at 0.6 Å, CaTaO at 1.0 Å, Ta₂O₃ at 1.6 Å", "on_the_relaxed_bare_face": "each element's outermost atom lies at a depth of 0.0 Å for O, 0.8 Å for Ta and 1.2 Å for Ca", "hse06_gap_eV": 4.95, "r2scan_rvv10_gap_without_spin_orbit_coupling_eV": 4.12, "spin_orbit_coupling_included": true, "bare_ionisation_energy_eV": 7.97, "bare_electron_affinity_eV": 3.03}, "film": {"formula": "Ga", "space_group": "Cmce", "lattice_lengths_A": [4.465, 7.564, 4.483], "face": "(111)", "cells_in_the_ending": 1, "outer_planes_before_relaxing": "Ga, Ga at 0.5 Å, Ga at 0.9 Å, Ga at 1.4 Å", "note": "The lattice lengths are the unstrained crystal's, and the bare levels the strained film's.", "bare_work_function_eV": 4.45}, "fit": "4 cells of Ga(111) on 1 of CaTa₄O₁₁(10-12), with [10-1] along [1-210], in 101.2 Å² and 224 atoms; the film is strained by −0.5% and −2.0% in the plane and +0.9% along its normal", "values": {"electron_barrier_eV": 0.98, "hole_barrier_eV": 3.97, "work_of_separation_J_per_m2": 0.98, "shortest_distance_across_A": 1.92, "interface_dipole_eV": 0.44}, "standard_errors": {}, "definitions": {"electron_barrier_eV": "The substrate's conduction edge less the Fermi level.", "hole_barrier_eV": "The Fermi level less the substrate's valence edge.", "work_of_separation_J_per_m2": "The energy to part the interface into two relaxed slabs, with the film still strained.", "shortest_distance_across_A": "The shortest distance between an atom of the substrate and one of the film.", "interface_dipole_eV": "How far joining raises the film's levels against the substrate's, from where a common vacuum level puts them."}, "search": ["the learned potential PET-MAD, with D3's dispersion, relaxed 32 placings, and has a work of separation of 1.25 J/m² for this one, against its own bare slabs", "CaTa₄O₁₁ ends, before relaxing and in one cell of its face, in Ta₂O₂, O₆ at 0.6 Å, CaTaO at 1.0 Å, Ta₂O₃ at 1.6 Å", "Ga ends, before relaxing and in one cell of its face, in Ga, Ga at 0.5 Å, Ga at 0.9 Å, Ga at 1.4 Å"], "other_endings": [], "bonding": "shortest distance across 1.92 Å (Ga–O, the film's atom first); contacts within 1.17 times their covalent radii and 0.7 Å of both atoms' shortest: Ga–O 4.9 per nm² at 1.92–1.98 Å, Ga–Ta 4.9 per nm² at 2.71–3.37 Å, Ga–Ca 1.0 per nm² at 3.39 Å", "structure": {"cell_A": [[6.202, 0.0, 0.0], [0.0, 16.313, 0.0], [0.0, 0.0, 44.8]], "symbols": "O O Ta Ta O O O O O O Ca Ta O O Ta Ta O O O O Ca Ta O O O O O O Ta Ta O O O O Ta Ta O O O O O O Ca Ta O O Ta Ta O O O O Ca Ta O O O O O O Ta Ta O O O O Ta Ta O O O O O O Ca Ta O O Ta Ta O O O O Ca Ta O O O O O O Ta Ta O O O O Ta Ta O O O O O O Ca Ta O O Ta Ta O O O O Ca Ta O O O O O O Ta Ta O O O O Ta Ta O O O O O O Ca Ta O O Ta Ta O O O O Ca Ta O O O O O O Ta Ta O O Ga Ga Ga Ga Ga Ga Ga Ga Ga Ga Ga Ga Ga Ga Ga Ga Ga Ga Ga Ga Ga Ga Ga Ga Ga Ga Ga Ga Ga Ga Ga Ga Ga Ga Ga Ga Ga Ga Ga Ga Ga Ga Ga Ga Ga Ga Ga Ga Ga Ga Ga Ga Ga Ga Ga Ga Ga Ga Ga Ga Ga Ga Ga Ga", "substrate_atoms": 160, "positions_from_the_learned_potential_A": [[3.52, 1.74, 7.0], [0.89, 11.97, 7.15], [5.05, 0.98, 7.68], [4.06, 9.02, 7.66], [1.58, 6.74, 7.43], [5.7, 9.68, 7.14], [2.38, 3.98, 7.49], [1.93, 14.85, 7.55], [2.39, 9.68, 7.15], [0.6, 1.58, 7.23], [6.18, 13.73, 8.12], [2.89, 5.69, 8.09], [4.28, 7.17, 7.82], [4.72, 15.5, 7.96], [2.03, 2.24, 8.36], [0.97, 10.57, 8.22], [5.04, 1.66, 9.33], [4.06, 9.75, 9.28], [4.72, 4.85, 8.79], [3.99, 13.25, 9.05], [0.07, 6.83, 9.27], [2.9, 14.9, 9.05], [0.77, 3.16, 9.56], [2.21, 11.35, 9.61], [2.14, 5.8, 9.79], [2.45, 0.59, 9.3], [6.0, 11.69, 9.52], [1.39, 14.0, 9.91], [4.12, 11.6, 10.15], [5.05, 3.53, 10.12], [0.52, 9.09, 9.93], [3.1, 3.09, 9.99], [0.02, 4.86, 11.01], [3.63, 15.09, 11.12], [1.98, 4.36, 11.19], [1.06, 12.55, 11.17], [4.66, 10.33, 11.55], [3.06, 12.35, 11.6], [5.6, 7.31, 11.54], [5.12, 2.34, 11.71], [5.41, 12.98, 11.56], [3.88, 4.76, 11.59], [3.16, 0.92, 11.9], [0.02, 9.19, 11.83], [1.0, 10.89, 12.13], [1.59, 2.92, 12.35], [5.33, 5.7, 12.61], [3.97, 13.86, 12.61], [1.57, 5.7, 12.61], [1.54, 13.86, 12.61], [1.59, 8.48, 12.88], [1.0, 0.51, 13.1], [3.1, 10.37, 13.29], [0.0, 2.21, 13.29], [3.87, 6.58, 13.61], [5.43, 14.73, 13.61], [5.2, 9.15, 13.65], [5.61, 4.07, 13.66], [3.1, 15.36, 13.68], [4.61, 1.19, 13.87], [1.12, 15.13, 14.07], [1.99, 6.97, 14.07], [3.69, 12.61, 14.1], [6.2, 6.56, 14.24], [3.1, 8.38, 15.03], [0.59, 2.33, 15.17], [5.09, 7.97, 15.2], [4.22, 16.12, 15.2], [1.51, 13.75, 15.4], [0.0, 15.89, 15.59], [2.51, 10.87, 15.61], [2.1, 5.79, 15.62], [2.33, 0.21, 15.66], [0.77, 8.36, 15.66], [6.2, 4.57, 15.98], [3.1, 12.73, 15.98], [4.1, 14.43, 16.17], [4.69, 6.46, 16.39], [2.23, 9.24, 16.66], [0.87, 1.08, 16.66], [4.67, 9.24, 16.66], [4.64, 1.08, 16.66], [4.69, 12.01, 16.92], [4.1, 4.05, 17.14], [0.0, 13.91, 17.33], [3.1, 5.75, 17.33], [0.77, 10.11, 17.66], [2.33, 1.96, 17.66], [2.1, 12.69, 17.69], [2.51, 7.6, 17.7], [6.2, 2.58, 17.72], [1.51, 4.73, 17.91], [4.22, 2.35, 18.11], [5.09, 10.51, 18.11], [0.59, 16.14, 18.14], [3.1, 10.1, 18.29], [0.0, 11.92, 19.07], [3.69, 5.87, 19.22], [1.99, 11.5, 19.24], [1.12, 3.35, 19.24], [4.61, 0.97, 19.44], [3.1, 3.12, 19.63], [5.61, 14.41, 19.66], [5.2, 9.32, 19.66], [5.43, 3.74, 19.7], [3.87, 11.9, 19.7], [3.1, 8.11, 20.02], [6.2, 16.26, 20.02], [1.0, 1.65, 20.22], [1.59, 10.0, 20.44], [5.33, 12.78, 20.7], [3.97, 4.62, 20.7], [1.57, 12.78, 20.7], [1.54, 4.62, 20.7], [1.59, 15.55, 20.96], [1.0, 7.61, 21.16], [3.13, 1.18, 21.34], [6.2, 9.32, 21.37], [3.88, 13.68, 21.72], [5.44, 5.51, 21.7], [5.19, 16.22, 21.75], [5.6, 11.14, 21.77], [3.11, 6.12, 21.75], [4.61, 8.28, 21.99], [1.11, 5.94, 22.09], [1.97, 14.09, 22.11], [3.69, 3.37, 22.2], [0.01, 13.58, 22.35], [3.09, 15.43, 23.13], [0.54, 9.41, 23.31], [5.08, 14.97, 23.25], [4.2, 6.88, 23.27], [1.5, 4.49, 23.44], [0.02, 6.66, 23.66], [2.59, 1.62, 23.72], [2.13, 12.74, 23.64], [2.37, 7.33, 23.7], [0.77, 15.39, 23.71], [0.01, 11.63, 24.06], [3.02, 3.54, 24.08], [4.1, 5.16, 24.26], [4.67, 13.47, 24.46], [2.26, 0.01, 24.78], [0.85, 8.15, 24.82], [4.57, 16.14, 24.81], [4.78, 8.03, 24.88], [4.83, 2.84, 25.1], [4.17, 11.21, 25.49], [0.05, 4.78, 25.26], [2.96, 12.85, 25.31], [0.68, 0.77, 25.62], [2.44, 9.0, 25.6], [2.03, 3.5, 25.76], [2.45, 14.62, 25.76], [0.02, 9.58, 26.1], [1.47, 11.89, 26.01], [4.17, 9.44, 26.09], [5.1, 1.26, 25.97], [0.97, 6.72, 26.12], [3.13, 1.04, 26.37], [2.27, 9.04, 37.8], [1.23, 5.08, 37.51], [5.56, 6.73, 37.28], [2.84, 6.99, 36.58], [0.87, 6.02, 35.02], [2.95, 10.3, 34.7], [2.52, 7.94, 34.1], [6.11, 8.11, 33.67], [4.15, 7.18, 32.13], [1.53, 7.38, 31.65], [1.07, 5.03, 31.09], [3.14, 9.28, 30.86], [1.24, 8.51, 29.14], [0.02, 4.55, 28.68], [3.11, 10.26, 28.54], [1.67, 6.46, 27.85], [3.82, 4.96, 37.8], [2.78, 1.0, 37.51], [0.91, 2.65, 37.28], [4.39, 2.91, 36.58], [2.42, 1.94, 35.02], [4.5, 6.22, 34.7], [4.07, 3.86, 34.1], [1.46, 4.03, 33.67], [5.66, 3.2, 32.12], [3.06, 3.38, 31.61], [2.77, 0.99, 31.22], [4.63, 5.27, 30.64], [2.72, 4.23, 29.03], [1.7, 0.41, 28.95], [4.31, 6.06, 28.05], [2.18, 2.46, 27.33], [5.37, 0.88, 37.8], [4.33, 13.23, 37.51], [2.46, 14.89, 37.28], [5.94, 15.15, 36.58], [3.98, 14.17, 35.02], [6.05, 2.14, 34.7], [5.62, 16.1, 34.1], [3.01, 16.27, 33.67], [1.08, 15.37, 32.05], [4.7, 15.54, 31.62], [4.27, 13.19, 31.04], [0.01, 1.19, 30.82], [4.32, 0.23, 29.03], [3.24, 12.71, 28.63], [5.94, 2.11, 28.43], [4.96, 14.42, 27.86], [0.72, 13.12, 37.8], [5.88, 9.16, 37.51], [4.01, 10.81, 37.28], [1.29, 11.07, 36.58], [5.53, 10.1, 35.02], [1.4, 14.38, 34.7], [0.97, 12.02, 34.1], [4.56, 12.19, 33.67], [2.61, 11.3, 32.15], [6.18, 11.47, 31.63], [5.77, 9.1, 31.1], [1.65, 13.32, 30.73], [5.94, 12.29, 29.07], [4.82, 8.4, 28.71], [1.3, 14.39, 28.25], [0.85, 10.73, 27.41]], "relaxed_positions_A": [[3.52, 1.74, 7.0], [0.89, 11.97, 7.15], [5.05, 0.98, 7.68], [4.06, 9.02, 7.66], [1.58, 6.74, 7.43], [5.7, 9.68, 7.14], [2.38, 3.98, 7.49], [1.93, 14.85, 7.55], [2.39, 9.68, 7.15], [0.6, 1.58, 7.23], [6.18, 13.73, 8.12], [2.89, 5.69, 8.09], [4.28, 7.17, 7.82], [4.72, 15.5, 7.96], [2.03, 2.24, 8.36], [0.97, 10.57, 8.22], [5.04, 1.66, 9.33], [4.06, 9.75, 9.28], [4.72, 4.85, 8.79], [3.99, 13.25, 9.05], [0.07, 6.83, 9.27], [2.9, 14.9, 9.05], [0.77, 3.16, 9.56], [2.21, 11.35, 9.61], [2.14, 5.8, 9.79], [2.45, 0.59, 9.3], [6.0, 11.69, 9.52], [1.39, 14.0, 9.91], [4.12, 11.6, 10.15], [5.05, 3.53, 10.12], [0.52, 9.09, 9.93], [3.1, 3.09, 9.99], [0.02, 4.86, 11.01], [3.63, 15.09, 11.12], [1.98, 4.36, 11.19], [1.06, 12.55, 11.17], [4.66, 10.33, 11.55], [3.06, 12.35, 11.6], [5.6, 7.31, 11.54], [5.12, 2.34, 11.71], [5.41, 12.98, 11.56], [3.88, 4.76, 11.59], [3.16, 0.92, 11.9], [0.02, 9.19, 11.83], [1.0, 10.89, 12.13], [1.59, 2.92, 12.35], [5.33, 5.7, 12.61], [3.97, 13.86, 12.61], [1.57, 5.7, 12.61], [1.54, 13.86, 12.61], [1.59, 8.48, 12.88], [1.0, 0.51, 13.1], [3.1, 10.37, 13.29], [0.0, 2.21, 13.29], [3.87, 6.58, 13.61], [5.43, 14.73, 13.61], [5.2, 9.15, 13.65], [5.61, 4.07, 13.66], [3.1, 15.36, 13.68], [4.61, 1.19, 13.87], [1.12, 15.13, 14.07], [1.99, 6.97, 14.07], [3.69, 12.61, 14.1], [6.2, 6.56, 14.24], [3.1, 8.38, 15.03], [0.59, 2.33, 15.17], [5.09, 7.97, 15.2], [4.22, 16.12, 15.2], [1.51, 13.75, 15.4], [0.0, 15.89, 15.59], [2.51, 10.87, 15.61], [2.1, 5.79, 15.62], [2.33, 0.21, 15.66], [0.77, 8.36, 15.66], [6.2, 4.57, 15.98], [3.1, 12.73, 15.98], [4.1, 14.43, 16.17], [4.69, 6.46, 16.39], [2.23, 9.24, 16.66], [0.87, 1.08, 16.66], [4.67, 9.24, 16.66], [4.64, 1.08, 16.66], [4.69, 12.01, 16.92], [4.1, 4.05, 17.14], [0.0, 13.91, 17.33], [3.1, 5.75, 17.33], [0.77, 10.11, 17.66], [2.33, 1.96, 17.66], [2.1, 12.69, 17.69], [2.51, 7.6, 17.7], [6.2, 2.58, 17.72], [1.51, 4.73, 17.91], [4.22, 2.35, 18.11], [5.09, 10.51, 18.11], [0.59, 16.14, 18.14], [3.1, 10.1, 18.29], [0.0, 11.92, 19.07], [3.69, 5.87, 19.22], [1.99, 11.5, 19.24], [1.12, 3.35, 19.24], [4.61, 0.97, 19.44], [3.1, 3.12, 19.63], [5.61, 14.41, 19.66], [5.2, 9.32, 19.66], [5.43, 3.74, 19.7], [3.87, 11.9, 19.7], [3.1, 8.11, 20.02], [6.2, 16.26, 20.02], [1.0, 1.65, 20.22], [1.59, 10.0, 20.44], [5.33, 12.78, 20.7], [3.97, 4.62, 20.7], [1.57, 12.78, 20.7], [1.54, 4.62, 20.7], [1.59, 15.55, 20.96], [1.0, 7.6, 21.15], [3.13, 1.17, 21.38], [6.2, 9.31, 21.4], [3.88, 13.68, 21.71], [5.44, 5.52, 21.7], [5.21, 16.21, 21.73], [5.59, 11.14, 21.75], [3.11, 6.13, 21.74], [4.61, 8.28, 21.99], [1.12, 5.94, 22.12], [1.97, 14.09, 22.14], [3.69, 3.39, 22.18], [0.02, 13.57, 22.33], [3.1, 15.45, 23.1], [0.55, 9.4, 23.3], [5.08, 14.96, 23.25], [4.21, 6.86, 23.27], [1.52, 4.49, 23.44], [0.02, 6.65, 23.66], [2.62, 1.62, 23.71], [2.13, 12.77, 23.66], [2.35, 7.29, 23.68], [0.8, 15.36, 23.68], [0.02, 11.64, 24.08], [3.04, 3.52, 24.11], [4.11, 5.16, 24.25], [4.66, 13.45, 24.42], [2.28, 0.0, 24.77], [0.85, 8.13, 24.84], [4.59, 16.13, 24.78], [4.77, 8.0, 24.88], [4.84, 2.83, 25.08], [4.17, 11.2, 25.46], [0.07, 4.76, 25.27], [2.97, 12.84, 25.35], [0.7, 0.78, 25.55], [2.43, 9.02, 25.55], [2.06, 3.48, 25.76], [2.48, 14.64, 25.74], [0.01, 9.57, 26.09], [1.47, 11.87, 25.99], [4.17, 9.43, 26.08], [5.12, 1.24, 25.97], [0.97, 6.73, 26.12], [3.15, 1.03, 26.35], [2.16, 9.06, 37.81], [1.13, 5.1, 37.53], [5.46, 6.75, 37.29], [2.73, 7.01, 36.6], [0.77, 6.04, 35.03], [2.84, 10.32, 34.71], [2.41, 7.96, 34.12], [6.0, 8.13, 33.68], [4.06, 7.15, 32.14], [1.49, 7.37, 31.64], [1.02, 5.0, 31.15], [3.15, 9.29, 30.83], [1.21, 8.51, 29.17], [0.04, 4.53, 28.66], [3.1, 10.27, 28.53], [1.66, 6.46, 27.89], [3.72, 4.98, 37.81], [2.68, 1.02, 37.53], [0.8, 2.67, 37.29], [4.28, 2.93, 36.6], [2.32, 1.96, 35.03], [4.39, 6.24, 34.71], [3.96, 3.88, 34.12], [1.35, 4.05, 33.68], [5.56, 3.16, 32.16], [3.03, 3.38, 31.63], [2.7, 0.99, 31.26], [4.6, 5.29, 30.61], [2.72, 4.23, 29.03], [1.72, 0.35, 28.94], [4.31, 6.06, 28.01], [2.21, 2.44, 27.37], [5.27, 0.91, 37.81], [4.23, 13.26, 37.53], [2.35, 14.91, 37.29], [5.83, 15.17, 36.6], [3.87, 14.19, 35.03], [5.94, 2.16, 34.71], [5.51, 16.12, 34.12], [2.9, 16.29, 33.68], [0.99, 15.32, 32.08], [4.62, 15.55, 31.64], [4.21, 13.18, 31.12], [-0.03, 1.2, 30.79], [4.31, 0.15, 29.05], [3.33, 12.75, 28.59], [5.95, 2.07, 28.41], [5.03, 14.45, 27.65], [0.61, 13.14, 37.81], [5.78, 9.18, 37.53], [3.9, 10.83, 37.29], [1.18, 11.09, 36.6], [5.42, 10.12, 35.03], [1.29, 14.4, 34.71], [0.86, 12.04, 34.12], [4.45, 12.21, 33.68], [2.53, 11.26, 32.17], [6.14, 11.47, 31.62], [5.75, 9.09, 31.19], [1.61, 13.32, 30.71], [5.9, 12.31, 29.06], [4.84, 8.4, 28.74], [1.28, 14.34, 28.3], [0.85, 10.74, 27.43]], "largest_force_eV_per_A": 0.025}, "notes_on_the_results": {"warnings": ["Alone, the slab of CaTa₄O₁₁ has rearranged, moving an atom of O by 2.0 Å. Its bare levels are that slab's, and the work is measured against it.", "The method joins the film to the table's slab again only where under 0.5 J/m² of work is left, so this joined cell is the search's own, and may not be the lowest. A lower one would have a higher work, and could have another line-up and dipole.", "The comparison with measurements had each search's own bare slabs and joined cell, so it doesn't test a work that is found this way."]}, "run_times": ["structure search with the learned potential PET-MAD and D3 (224 atoms): 445 s on 16 vCPUs (Intel Xeon).", "r²SCAN+rVV10 potentials and edges of a bulk crystal in our DFT code (32 atoms): 14 s on 16 vCPUs (AMD EPYC).", "HSE06 band edges of a bulk crystal in our DFT code (32 atoms): 20 s on 60 vCPUs (AMD EPYC).", "r²SCAN+rVV10 relaxation of a slab in our DFT code, 3 runs (64 to 224 atoms): 210 to 1,334 s each on 16 vCPUs (Intel Xeon).", "r²SCAN+rVV10 single point of a slab in our DFT code (224 atoms): 263 s on 60 vCPUs (Intel Xeon).", "r²SCAN+rVV10 single point of a slab in our DFT code, 2 runs (64 to 160 atoms): 69 to 234 s each on 16 vCPUs (Intel Xeon).", "r²SCAN+rVV10 single point of the table's slab in our DFT code (160 atoms): 231 s on 16 vCPUs (Intel Xeon).", "HSE06 band edges of CaTa₄O₁₁, at listed points and over the zone, in our DFT code (32 atoms): 94 s on 16 vCPUs (AMD EPYC)."]}